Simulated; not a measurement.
{"formula": "Zn2NF", "space_group": "Pna2_1", "property": "infrared spectrum", "method": {"name": "r²SCAN, from the harmonic vibrations at Γ and the Born charges", "program": "dft", "known_error": "In our tests of r²SCAN on 200 measured infrared and Raman lines of 41 crystals, half of the frequencies were within 1.6% and nine in ten within 7%, soft ones worst, but no intensity was compared with a measurement."}, "notes": ["By symmetry, the optical modes are 12A2, seen in Raman spectra alone; and 11A1 + 11B1 + 11B2, seen in both Raman and infrared spectra.", "Only a few kinds of bond are examined in naming a mode's motion, so it may also stretch others.", "The lines are at their harmonic, transverse frequencies. Stability away from Γ wasn't calculated. Intensities are areas, averaged over directions and for a mole of the formula as it's written. A relative one has the largest as 100, and is null where symmetry forbids the line. Brackets give the direction of the field that is absorbed. Only the main shares of the kinetic energy are given.", "The remaining notes are on the crystal's structure and ground state.", "The gap in r²SCAN is typically 20 to 30% too narrow, by our tests."], "caution": "The crystal's structure or ground state is in some doubt; see the notes after the results.", "values": {"infrared_active_lines": 33, "strongest_line_cm-1": 772, "its_intensity_km_per_mol": 241, "total_intensity_km_per_mol": 1252, "highest_polar_longitudinal_frequency_cm-1": 809, "lines": [{"frequency_cm-1": 42, "symmetry": "A2", "relative_intensity": null, "raman_active": true, "kinetic_energy": "Zn 75%, F 19%"}, {"frequency_cm-1": 58, "symmetry": "B1 (∥ a)", "relative_intensity": 0, "raman_active": true, "kinetic_energy": "Zn 81%, F 15%"}, {"frequency_cm-1": 61, "symmetry": "A2", "relative_intensity": null, "raman_active": true, "kinetic_energy": "Zn 89%"}, {"frequency_cm-1": 70, "symmetry": "A1 (∥ c)", "relative_intensity": 0, "raman_active": true, "kinetic_energy": "Zn 97%"}, {"frequency_cm-1": 84, "symmetry": "B2 (∥ b)", "relative_intensity": 0, "raman_active": true, "kinetic_energy": "Zn 95%"}, {"frequency_cm-1": 90, "symmetry": "A1 (∥ c)", "relative_intensity": 3, "raman_active": true, "kinetic_energy": "F 60%, Zn 36%"}, {"frequency_cm-1": 97, "symmetry": "A1 (∥ c)", "relative_intensity": 0, "raman_active": true, "kinetic_energy": "Zn 73%, F 24%"}, {"frequency_cm-1": 100, "symmetry": "B1 (∥ a)", "relative_intensity": 26, "raman_active": true, "kinetic_energy": "F 50%, Zn 48%"}, {"frequency_cm-1": 102, "symmetry": "A2", "relative_intensity": null, "raman_active": true, "kinetic_energy": "F 57%, Zn 41%"}, {"frequency_cm-1": 110, "symmetry": "B2 (∥ b)", "relative_intensity": 4, "raman_active": true, "kinetic_energy": "Zn 53%, F 44%"}, {"frequency_cm-1": 120, "symmetry": "A2", "relative_intensity": null, "raman_active": true, "kinetic_energy": "F 62%, Zn 35%"}, {"frequency_cm-1": 124, "symmetry": "B1 (∥ a)", "relative_intensity": 0, "raman_active": true, "kinetic_energy": "Zn 69%, F 30%"}, {"frequency_cm-1": 141, "symmetry": "B2 (∥ b)", "relative_intensity": 4, "raman_active": true, "kinetic_energy": "F 54%, Zn 46%"}, {"frequency_cm-1": 141, "symmetry": "A2", "relative_intensity": null, "raman_active": true, "kinetic_energy": "Zn 93%"}, {"frequency_cm-1": 144, "symmetry": "A1 (∥ c)", "relative_intensity": 1, "raman_active": true, "kinetic_energy": "Zn 71%, F 21%"}, {"frequency_cm-1": 150, "symmetry": "B2 (∥ b)", "relative_intensity": 0, "raman_active": true, "kinetic_energy": "Zn 65%, F 34%"}, {"frequency_cm-1": 152, "symmetry": "A1 (∥ c)", "relative_intensity": 3, "raman_active": true, "kinetic_energy": "F 73%, Zn 27%"}, {"frequency_cm-1": 154, "symmetry": "B1 (∥ a)", "relative_intensity": 17, "raman_active": true, "kinetic_energy": "Zn 67%, F 33%"}, {"frequency_cm-1": 174, "symmetry": "A2", "relative_intensity": null, "raman_active": true, "kinetic_energy": "Zn 57%, F 35%"}, {"frequency_cm-1": 175, "symmetry": "B2 (∥ b)", "relative_intensity": 3, "raman_active": true, "kinetic_energy": "Zn 69%, F 27%"}, {"frequency_cm-1": 176, "symmetry": "A1 (∥ c)", "relative_intensity": 0, "raman_active": true, "kinetic_energy": "Zn 89%"}, {"frequency_cm-1": 183, "symmetry": "A2", "relative_intensity": null, "raman_active": true, "kinetic_energy": "Zn 77%, F 20%"}, {"frequency_cm-1": 197, "symmetry": "B1 (∥ a)", "relative_intensity": 5, "raman_active": true, "kinetic_energy": "Zn 74%, F 22%"}, {"frequency_cm-1": 199, "symmetry": "A1 (∥ c)", "relative_intensity": 9, "raman_active": true, "kinetic_energy": "Zn 82%"}, {"frequency_cm-1": 220, "symmetry": "B1 (∥ a)", "relative_intensity": 5, "raman_active": true, "kinetic_energy": "Zn 56%, F 43%"}, {"frequency_cm-1": 222, "symmetry": "B2 (∥ b)", "relative_intensity": 0, "raman_active": true, "kinetic_energy": "Zn 64%, F 34%"}, {"frequency_cm-1": 244, "symmetry": "A2", "relative_intensity": null, "raman_active": true, "kinetic_energy": "Zn 92%"}, {"frequency_cm-1": 283, "symmetry": "B1 (∥ a)", "relative_intensity": 2, "raman_active": true, "kinetic_energy": "Zn 82%, N 17%"}, {"frequency_cm-1": 345, "symmetry": "A1 (∥ c)", "relative_intensity": 59, "raman_active": true, "kinetic_energy": "F 89%"}, {"frequency_cm-1": 346, "symmetry": "B2 (∥ b)", "relative_intensity": 22, "raman_active": true, "kinetic_energy": "Zn 84%"}, {"frequency_cm-1": 347, "symmetry": "A2", "relative_intensity": null, "raman_active": true, "kinetic_energy": "F 93%"}, {"frequency_cm-1": 361, "symmetry": "B2 (∥ b)", "relative_intensity": 46, "raman_active": true, "kinetic_energy": "F 77%, Zn 21%"}, {"frequency_cm-1": 382, "symmetry": "B1 (∥ a)", "relative_intensity": 44, "raman_active": true, "kinetic_energy": "F 89%"}, {"frequency_cm-1": 583, "symmetry": "A1 (∥ c)", "relative_intensity": 7, "raman_active": true, "kinetic_energy": "N 91%", "motion": "stretches Zn–N"}, {"frequency_cm-1": 588, "symmetry": "A2", "relative_intensity": null, "raman_active": true, "kinetic_energy": "N 94%", "motion": "stretches Zn–N"}, {"frequency_cm-1": 601, "symmetry": "A1 (∥ c)", "relative_intensity": 0, "raman_active": true, "kinetic_energy": "N 92%", "motion": "stretches Zn–N"}, {"frequency_cm-1": 606, "symmetry": "B2 (∥ b)", "relative_intensity": 30, "raman_active": true, "kinetic_energy": "N 93%", "motion": "stretches Zn–N"}, {"frequency_cm-1": 621, "symmetry": "B1 (∥ a)", "relative_intensity": 65, "raman_active": true, "kinetic_energy": "N 87%", "motion": "stretches Zn–N"}, {"frequency_cm-1": 624, "symmetry": "A2", "relative_intensity": null, "raman_active": true, "kinetic_energy": "N 91%", "motion": "stretches Zn–N"}, {"frequency_cm-1": 667, "symmetry": "B2 (∥ b)", "relative_intensity": 27, "raman_active": true, "kinetic_energy": "N 87%", "motion": "stretches Zn–N"}, {"frequency_cm-1": 683, "symmetry": "B1 (∥ a)", "relative_intensity": 3, "raman_active": true, "kinetic_energy": "N 80%, Zn 19%", "motion": "stretches Zn–N"}, {"frequency_cm-1": 708, "symmetry": "B2 (∥ b)", "relative_intensity": 15, "raman_active": true, "kinetic_energy": "N 91%", "motion": "stretches Zn–N"}, {"frequency_cm-1": 709, "symmetry": "B1 (∥ a)", "relative_intensity": 19, "raman_active": true, "kinetic_energy": "N 95%", "motion": "stretches Zn–N"}, {"frequency_cm-1": 765, "symmetry": "A2", "relative_intensity": null, "raman_active": true, "kinetic_energy": "N 81%, Zn 19%", "motion": "stretches Zn–N"}, {"frequency_cm-1": 772, "symmetry": "A1 (∥ c)", "relative_intensity": 100, "raman_active": true, "kinetic_energy": "N 80%, Zn 19%", "motion": "stretches Zn–N"}]}, "structure": {"cell": {"a": 5.866, "b": 7.356, "c": 6.004}, "sites": [["Zn", "4a", 0.0285, 0.0037, 0], ["Zn", "4a", 0.0877, 0.6522, 0.2461], ["N", "4a", 0.0846, 0.1242, 0.7369], ["F", "4a", 0.0782, 0.5373, 0.5702]], "relaxed_in": "r²SCAN", "starting_structure": "a guess, made by putting other elements into another crystal's structure, and relaxing or resizing it with learned potentials"}, "ground_state": {"method": "r²SCAN", "program": "dft", "energy_above_hull_meV_per_atom": 8, "magnetic_order": "none"}, "notes_on_the_results": {"notes": ["The Born charges, as means over directions and each element's atoms, are 1.56 for Zn, −1.69 for N and −1.43 for F. A line's dipole needn't follow from the mean Born charges, since their principal values run from 0.36 to 2.34 for Zn and from −2.27 to −0.66 for F.", "The remaining notes are on the crystal's structure and ground state.", "The crystal lies 8 meV per atom above another structure of this formula, one from our own calculations in space group Pbam."]}, "run_times": {"this_property": ["r²SCAN DFPT Γ-point phonons, permittivity and Born charges with their ground state (16 atoms, 72 k-points, further k-points of its own for the field's response): 60 s on 16 vCPUs (AMD EPYC)."]}}